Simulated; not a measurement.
{"formula": "Zr6MnSi2", "space_group": "P-62m", "property": "orbital make-up of the electronic states", "method": {"name": "r²SCAN, with Löwdin's projections of the states", "program": "our DFT code", "known_error": "In our tests on 61 crystals, our DFT code and VASP agreed within 0.05 eV on a centre and 1 point on a share nine times in ten, but another choice of orbitals often changes a share by 10 to 60% of itself, and typically moves a centre by 0.1 eV, or by 0.3 for an early metal's d and 0.7 for a metal's p."}, "notes": ["Our DFT code projects the states on free atoms' orbitals, made orthogonal by Löwdin's method, and our own script averages over energy, so counts and shares are approximate.", "A shell's centre is the mean energy of the middle 80% of its filled states, over all its element's atoms, and its marks are the means around their 10% and 90% points. Its count includes its share of the bonds, so a formally empty shell has one too.", "Energies are from the Fermi level, and states are counted down to −12 eV, or −17 for Zr 4d and Si 3p. A shell may have gaps between its marks, so its centre is a mean and needn't be a level. Weight in a distant band can pull a mark far out, and the centre too.", "Densities of states are of both spins, and are converged to about 5%, except beside narrow peaks and in dips. Those at the Fermi level are averaged over about 0.1 eV, so beside a steep edge they take in its tail.", "The rest of the states lies in shells that aren't named, such as most elements' outer s, or in no orbital, as between the atoms. Most metals' empty p shells aren't projected on, so their neighbours' counts and shares take in part of that weight.", "The remaining notes are on the crystal's structure and ground state.", "r²SCAN can give a metal moments that are too large, or that the real one lacks, and can choose the wrong order."], "values": {"filled_shells": {"Zr 4d": {"electrons_per_atom": 3.1, "centre_eV": -1.58, "lower_mark_eV": -4.0, "upper_mark_eV": -0.3}, "Mn 3d": {"electrons_per_atom": 5.7, "centre_eV": -2.37, "lower_mark_eV": -3.2, "upper_mark_eV": -0.8}, "Si 3p": {"electrons_per_atom": 3.1, "centre_eV": -2.53, "lower_mark_eV": -4.0, "upper_mark_eV": -0.9}}, "states_at_the_fermi_level_per_eV_per_atom": 0.89, "mean_states_per_eV_per_atom_in_ranges_from_the_fermi_level": {"−1.5 to 0 eV": 1.08, "−0.3 to 0 eV": 0.95, "0 to 0.3 eV": 0.79, "0 to 1.5 eV": 0.71}, "shares_at_the_fermi_level_percent": {"Zr 4d": 76, "Mn 3d": 6, "Si 3p": 4, "the rest": 13}, "states_at_the_fermi_level_per_eV_per_atom_of_its_element": {"Zr 4d": 1.02, "Mn 3d": 0.5, "Si 3p": 0.16}}, "structure": {"cell": {"a": 7.435, "c": 3.718}, "sites": [["Zr", "3f", 0.4123, 0, 0], ["Zr", "3g", 0.7475, 0, 0.5], ["Mn", "1a", 0, 0, 0], ["Si", "2d", "1/3", "2/3", 0.5]], "relaxed_in": "r²SCAN", "starting_structure": "a guess, made by putting other elements into a known structure and scaling its cell"}, "ground_state": {"method": "r²SCAN", "program": "our DFT code", "energy_above_hull_meV_per_atom": 102, "magnetic_order": "ferromagnetic"}, "notes_on_the_results": {"notes": ["Within 1.5 eV of the Fermi level the density of states, per eV and atom and averaged over about 0.1 eV, is highest (1.37) at −1.10 eV. It stays above half of that from −1.58 to +0.83 eV, which reaches beyond those 1.5 eV. Within 1.5 eV of the Fermi level it is lowest (0.44) at +1.10 eV."]}, "run_times": {"this_property": ["Our DFT code, r²SCAN single point with density of states (9 atoms, 360 k-points, 1,800-point k-mesh for the density of states, spin-polarised): 56 s on 16 vCPUs (AMD EPYC)."]}}